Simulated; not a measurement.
{"material": "Pm-3m Sr₃BiN(100) on I4₁/a SrWO₄(001)", "family": "junctions of semiconductors and insulators", "design": {"substrate": "SrWO4", "film": "Sr3BiN", "fit": 1}, "method": "One abrupt interface between two stoichiometric slabs in vacuum, at 0 K, with the film strained to the substrate. Indices are on the axes of each space group's standard setting. Each crystal was relaxed beforehand in r²SCAN+rVV10 in VASP. The learned potential PET-MAD ranked its faces and endings, and with D3 chose the arrangement, and but for magnetic metals and some other magnets set the film's thinning and inner displacements and each slab's far face, which DFT holds as they are. r²SCAN+rVV10 in our DFT code (PAW, 480 eV, dipole correction) relaxed up to 6 Å on each side of the interface, and the same atoms of each slab alone, for up to three pairs of endings. The values are those of the pair with the highest work of separation less the cost of its two cuts, which is the potential's less what the bare slabs gain in DFT. Band edges are those of the unstrained bulk crystals in HSE06, plus any spin–orbit shift, lined up by the atoms' potentials in each slab's middle, and followed to the interface along any field there. The spin–orbit shifts of Sr₃BiN are HSE06's own, on that build. They're how far the whole zone's edges move, against the mean potential, when the coupling is turned on. The spin–orbit shifts of SrWO₄ are from r²SCAN in VASP.", "check_against_measurements": {"summary": "The valence offsets were compared with published measurements on 103 pairs, whatever face was measured, and the conduction offsets on 40, many of them derived from measured gaps. They were 0.91 and 0.93 eV off (root mean square). Half of the valence offsets were within 0.38 eV, but 19 missed by over 1 eV, and the worst by 3.9 eV. Sorted afterwards, those with a face that is said to be made neutral by a partly filled plane, or with a warning of a field, did no better than predicting no change, and those with a gap of over 6 eV were about 1.2 eV off. The work and the dipole are unchecked. About a fifth of the library was added after this comparison: most of its magnets, ordered alloys and semimetals, every crystal of over 24 atoms, and those with Pr, Nd or a noble gas.", "properties": {"valence offset": {"bar": "missed, with a mean error in a change of 0.92 eV, against a bar of 0.35 and 1.76 for predicting no change", "least_change_taken_as_resolved": "0.95 eV"}, "conduction offset": {"bar": "missed, with a mean error in a change of 0.70 eV, against a bar of 0.35 and 1.42 for predicting no change", "least_change_taken_as_resolved": "0.95 eV"}}}, "known_limit": "Our DFT code often warns that a k-mesh, which is shifted off Γ, lacks the crystal's symmetry. For 107 bulk crystals with that warning, the HSE06 gaps were within 0.1 eV of VASP's. Its effect on the slabs is untested.", "warnings": ["Nothing tests how far the two crystals would react in time, or whether this interface could be grown. Other faces, endings or oxygen contents can give very different values."], "caution": "Some of these results are doubtful; see the notes after them.", "substrate": {"formula": "SrWO4", "space_group": "I4_1/a", "lattice_lengths_A": [5.406, 5.406, 11.843], "face": "(001)", "cells_in_the_ending": 1, "outer_planes_before_relaxing": "O₂, SrW at 1.0 Å, O₂ at 2.0 Å, O₂ at 3.0 Å", "on_the_relaxed_bare_face": "each element's outermost atom lies at a depth of 0.0 Å for O, 0.9 Å for Sr and 1.0 Å for W", "hse06_gap_eV": 5.95, "r2scan_rvv10_gap_without_spin_orbit_coupling_eV": 4.91, "spin_orbit_coupling_included": true, "bare_ionisation_energy_eV": 8.27, "bare_electron_affinity_eV": 2.32}, "film": {"formula": "Sr3BiN", "space_group": "Pm-3m", "lattice_lengths_A": [5.209, 5.209, 5.209], "face": "(100)", "cells_in_the_ending": 2, "outer_planes_before_relaxing": "Sr₂N, Sr₂Bi₂ at 2.6 Å", "on_the_relaxed_bare_face": "each element's outermost atom lies at a depth of 0.0 Å for Sr, 0.1 Å for N and 2.3 Å for Bi", "note": "The lattice lengths are the unstrained crystal's, and the bare levels the strained film's.", "hse06_gap_eV": 0.58, "r2scan_rvv10_gap_without_spin_orbit_coupling_eV": 0.55, "spin_orbit_coupling_included": true, "bare_ionisation_energy_eV": 2.35, "bare_electron_affinity_eV": 1.77}, "fit": "2 cells of Sr₃BiN(100) on 2 of SrWO₄(001), with [001] along [100], in 58.5 Å² and 134 atoms; the film is strained by +3.8% and +3.8% in the plane and −1.5% along its normal", "values": {"valence_offset_eV": 5.09, "conduction_offset_eV": -0.29, "work_of_separation_J_per_m2": 1.23, "shortest_distance_across_A": 1.84, "interface_dipole_eV": -0.84, "alignment": "straddling (type I), with the lower conduction edge in Sr₃BiN and the higher valence edge in Sr₃BiN"}, "standard_errors": {}, "definitions": {"valence_offset_eV": "The film's valence edge less the substrate's.", "conduction_offset_eV": "The film's conduction edge less the substrate's.", "work_of_separation_J_per_m2": "The energy to part the interface into two relaxed slabs, with the film still strained.", "shortest_distance_across_A": "The shortest distance between an atom of the substrate and one of the film.", "interface_dipole_eV": "How far joining raises the film's levels against the substrate's, from where a common vacuum level puts them."}, "search": ["the learned potential PET-MAD, with D3's dispersion, relaxed 32 placings, and has a work of separation of 1.30 J/m² for this one", "SrWO₄ ends, before relaxing and in one cell of its face, in O₂, SrW at 1.0 Å, O₂ at 2.0 Å, O₂ at 3.0 Å", "Sr₃BiN(100) is made neutral by a partly filled outer plane, and ends, before relaxing and in 2 cells of its face, in Sr₂N, Sr₂Bi₂ at 2.6 Å"], "other_endings": [], "bonding": "shortest distance across 1.84 Å (N–W, the film's atom first); contacts within 1.17 times their covalent radii and 0.7 Å of both atoms' shortest: N–W 1.7 per nm² at 1.84 Å, Sr–O 8.6 per nm² at 2.39–2.56 Å", "structure": {"cell_A": [[5.406, 0.0, 0.0], [0.0, 10.812, 0.0], [0.0, 0.0, 60.48]], "symbols": "O O Sr W O O O O Sr W O O O O Sr W O O O O Sr W O O O O Sr W O O O O Sr W O O O O Sr W O O O O Sr W O O O O Sr W O O O O Sr W O O O O Sr W O O O O Sr W O O O O Sr W O O O O Sr W O O Sr Sr N Sr Bi Sr Bi Sr Sr N Sr Sr N Sr Bi Sr Bi Sr Sr N Sr Sr N Sr Bi Sr Bi Sr Sr N Sr Sr N Sr Bi Sr Bi Sr Sr N Sr Sr N Sr Bi Sr Bi Sr Sr N", "substrate_atoms": 84, "positions_from_the_learned_potential_A": [[0.85, 4.23, 6.72], [4.55, 1.18, 6.72], [2.7, 2.7, 7.68], [5.4, 0.0, 7.72], [4.11, 4.53, 8.64], [1.29, 0.87, 8.64], [1.27, 3.52, 9.63], [4.13, 1.89, 9.63], [2.7, 5.41, 10.6], [5.4, 2.7, 10.59], [4.63, 3.96, 11.59], [0.78, 1.45, 11.59], [3.48, 1.43, 12.59], [1.93, 3.98, 12.59], [0.0, 0.0, 13.58], [2.7, 2.7, 13.58], [1.43, 1.93, 14.57], [3.98, 3.48, 14.57], [3.98, 0.78, 15.55], [1.43, 4.63, 15.55], [0.0, 2.7, 16.54], [2.7, 0.0, 16.54], [1.93, 1.27, 17.53], [3.48, 4.13, 17.53], [0.78, 4.13, 18.51], [4.63, 1.27, 18.51], [2.7, 2.7, 19.5], [0.0, 0.0, 19.5], [4.13, 4.63, 20.49], [1.27, 0.78, 20.49], [1.35, 3.46, 21.53], [4.07, 1.94, 21.56], [2.74, 5.38, 22.5], [0.02, 2.69, 22.45], [4.73, 3.99, 23.45], [0.72, 1.4, 23.45], [3.91, 1.74, 26.41], [2.13, 4.19, 25.2], [5.4, 0.08, 25.46], [2.63, 3.05, 26.55], [1.24, 1.86, 26.4], [4.25, 4.43, 26.9], [0.85, 9.64, 6.72], [4.55, 6.59, 6.72], [2.7, 8.11, 7.68], [5.4, 5.41, 7.72], [4.11, 9.94, 8.64], [1.29, 6.28, 8.64], [1.27, 8.92, 9.63], [4.13, 7.3, 9.63], [2.7, 0.0, 10.6], [5.4, 8.11, 10.59], [4.63, 9.36, 11.59], [0.78, 6.86, 11.59], [3.48, 6.84, 12.59], [1.93, 9.38, 12.59], [0.0, 5.41, 13.58], [2.7, 8.11, 13.58], [1.43, 7.33, 14.57], [3.98, 8.89, 14.57], [3.98, 6.18, 15.55], [1.43, 10.04, 15.55], [0.0, 8.11, 16.54], [2.7, 5.41, 16.54], [1.93, 6.68, 17.53], [3.48, 9.54, 17.53], [0.78, 9.54, 18.51], [4.63, 6.68, 18.51], [2.7, 8.11, 19.5], [0.0, 5.41, 19.5], [4.13, 10.04, 20.49], [1.27, 6.18, 20.49], [1.25, 8.94, 21.48], [4.14, 7.33, 21.51], [2.66, 10.8, 22.41], [5.4, 8.16, 22.47], [4.65, 9.48, 23.44], [0.91, 6.99, 23.45], [3.64, 6.96, 24.31], [2.03, 9.57, 24.63], [0.12, 5.48, 25.3], [2.87, 8.16, 25.38], [1.78, 7.25, 26.47], [4.16, 8.78, 26.42], [2.47, 0.47, 53.6], [5.17, 8.51, 53.76], [2.47, 9.06, 53.67], [2.47, 8.36, 51.34], [5.17, 0.83, 51.4], [2.47, 3.73, 51.26], [5.17, 6.16, 51.12], [2.47, 0.71, 48.92], [5.18, 8.91, 48.8], [2.47, 8.88, 48.75], [2.47, 6.19, 48.63], [5.18, 3.44, 48.79], [2.47, 3.5, 48.85], [2.47, 8.88, 46.22], [5.17, 0.77, 46.22], [2.47, 3.47, 46.22], [5.17, 6.17, 46.22], [2.47, 0.77, 43.65], [5.17, 8.88, 43.65], [2.47, 8.88, 43.65], [2.47, 6.17, 43.65], [5.17, 3.47, 43.65], [2.47, 3.47, 43.65], [2.47, 8.88, 41.08], [5.17, 0.77, 41.08], [2.47, 3.47, 41.08], [5.17, 6.17, 41.08], [2.47, 0.77, 38.52], [5.17, 8.88, 38.52], [2.47, 8.88, 38.52], [2.47, 6.17, 38.52], [5.17, 3.47, 38.52], [2.47, 3.47, 38.52], [2.47, 8.88, 35.95], [5.17, 0.77, 35.95], [2.47, 3.47, 35.95], [5.17, 6.17, 35.95], [2.47, 0.78, 33.48], [5.18, 8.84, 33.35], [2.47, 8.89, 33.32], [2.49, 6.14, 33.24], [5.17, 3.5, 33.36], [2.47, 3.47, 33.4], [2.47, 9.08, 30.88], [5.16, 0.74, 31.13], [2.44, 3.19, 30.82], [5.25, 6.17, 30.86], [2.98, 5.88, 28.24], [5.28, 2.69, 28.23], [2.21, 3.53, 28.29]], "relaxed_positions_A": [[0.85, 4.23, 6.72], [4.55, 1.18, 6.72], [2.7, 2.7, 7.68], [5.4, 0.0, 7.72], [4.11, 4.53, 8.64], [1.29, 0.87, 8.64], [1.27, 3.52, 9.63], [4.13, 1.89, 9.63], [2.7, 5.41, 10.6], [5.4, 2.7, 10.59], [4.63, 3.96, 11.59], [0.78, 1.45, 11.59], [3.48, 1.43, 12.59], [1.93, 3.98, 12.59], [0.0, 0.0, 13.58], [2.7, 2.7, 13.58], [1.43, 1.93, 14.57], [3.98, 3.48, 14.57], [3.98, 0.78, 15.55], [1.43, 4.63, 15.55], [0.0, 2.7, 16.54], [2.7, 0.0, 16.54], [1.93, 1.27, 17.53], [3.48, 4.13, 17.53], [0.78, 4.13, 18.51], [4.63, 1.27, 18.51], [2.7, 2.7, 19.5], [0.0, 0.0, 19.5], [4.13, 4.63, 20.49], [1.27, 0.78, 20.49], [1.34, 3.45, 21.47], [4.07, 1.93, 21.52], [2.73, 5.33, 22.58], [0.03, 2.69, 22.41], [4.76, 3.98, 23.43], [0.72, 1.4, 23.41], [3.89, 1.78, 26.37], [2.17, 4.24, 25.03], [5.41, 0.11, 25.5], [2.63, 3.12, 26.46], [1.23, 1.95, 26.28], [4.21, 4.47, 26.83], [0.85, 9.64, 6.72], [4.55, 6.59, 6.72], [2.7, 8.11, 7.68], [5.4, 5.41, 7.72], [4.11, 9.94, 8.64], [1.29, 6.28, 8.64], [1.27, 8.92, 9.63], [4.13, 7.3, 9.63], [2.7, 0.0, 10.6], [5.4, 8.11, 10.59], [4.63, 9.36, 11.59], [0.78, 6.86, 11.59], [3.48, 6.84, 12.59], [1.93, 9.38, 12.59], [0.0, 5.41, 13.58], [2.7, 8.11, 13.58], [1.43, 7.33, 14.57], [3.98, 8.89, 14.57], [3.98, 6.18, 15.55], [1.43, 10.04, 15.55], [0.0, 8.11, 16.54], [2.7, 5.41, 16.54], [1.93, 6.68, 17.53], [3.48, 9.54, 17.53], [0.78, 9.54, 18.51], [4.63, 6.68, 18.51], [2.7, 8.11, 19.5], [0.0, 5.41, 19.5], [4.13, 10.04, 20.49], [1.27, 6.18, 20.49], [1.22, 8.94, 21.45], [4.16, 7.33, 21.47], [2.65, 10.79, 22.43], [5.39, 8.16, 22.47], [4.65, 9.49, 23.42], [0.95, 7.0, 23.43], [3.71, 7.0, 24.2], [2.02, 9.57, 24.58], [0.15, 5.5, 25.3], [2.9, 8.17, 25.3], [1.84, 7.23, 26.38], [4.16, 8.79, 26.35], [2.48, 0.46, 53.53], [5.17, 8.5, 53.69], [2.48, 9.06, 53.61], [2.47, 8.35, 51.27], [5.17, 0.82, 51.34], [2.48, 3.73, 51.19], [5.18, 6.15, 51.05], [2.48, 0.7, 48.85], [5.18, 8.91, 48.73], [2.47, 8.88, 48.68], [2.48, 6.19, 48.56], [5.18, 3.43, 48.72], [2.48, 3.49, 48.78], [2.48, 8.87, 46.15], [5.18, 0.76, 46.15], [2.48, 3.47, 46.15], [5.18, 6.17, 46.15], [2.48, 0.76, 43.58], [5.18, 8.87, 43.58], [2.48, 8.87, 43.58], [2.48, 6.17, 43.58], [5.18, 3.47, 43.58], [2.48, 3.47, 43.58], [2.48, 8.87, 41.02], [5.18, 0.76, 41.02], [2.48, 3.47, 41.02], [5.18, 6.17, 41.02], [2.48, 0.76, 38.45], [5.18, 8.87, 38.45], [2.48, 8.87, 38.45], [2.48, 6.17, 38.45], [5.18, 3.47, 38.45], [2.48, 3.47, 38.45], [2.48, 8.87, 35.88], [5.18, 0.76, 35.88], [2.48, 3.47, 35.88], [5.18, 6.17, 35.88], [2.48, 0.77, 33.44], [5.18, 8.84, 33.31], [2.48, 8.89, 33.24], [2.49, 6.14, 33.2], [5.18, 3.49, 33.31], [2.48, 3.46, 33.3], [2.46, 9.11, 30.84], [5.17, 0.73, 31.01], [2.44, 3.19, 30.81], [5.3, 6.15, 30.77], [2.96, 5.92, 28.27], [5.28, 2.72, 28.18], [2.18, 3.6, 28.18]], "largest_force_eV_per_A": 0.024}, "notes_on_the_results": {"warnings": ["Sr₃BiN's bare levels, and so the dipole, are those of its partly filled plane, and may be far from a real surface's. So may the line-up, where the crystals hardly bond.", "The joined cell has rearranged, moving an atom of O in SrWO₄ by 2.0 Å, and another search could end elsewhere.", "The comparison with measurements had no search of the whole zone, and took every spin–orbit shift from r²SCAN, so it doesn't test how the edges of Sr₃BiN are found here."]}, "run_times": ["structure search with the learned potential PET-MAD and D3 (134 atoms): 373 s on 16 vCPUs (AMD EPYC).", "r²SCAN+rVV10 potentials and edges of a bulk crystal in our DFT code, 2 runs (5 to 12 atoms): 5 to 6 s each on 16 vCPUs (AMD EPYC).", "HSE06 band edges of a bulk crystal in our DFT code, 2 runs (5 to 12 atoms): 6 to 15 s each on 16 vCPUs (AMD EPYC, Intel Xeon).", "r²SCAN+rVV10 relaxation of a slab in our DFT code, 3 runs (50 to 134 atoms): 55 to 376 s each on 16 vCPUs (AMD EPYC).", "r²SCAN+rVV10 single point of a slab in our DFT code, 3 runs (50 to 134 atoms): 36 to 133 s each on 16 vCPUs (AMD EPYC, Intel Xeon).", "HSE06 band edges of SrWO₄, at listed points and over the zone, in our DFT code (12 atoms): 16 s on 16 vCPUs (AMD EPYC).", "HSE06 band edges of Sr₃BiN, at listed points and over the zone, in our DFT code (5 atoms): 8 s on 16 vCPUs (AMD EPYC).", "HSE06 band edges of Sr₃BiN over the zone, without and with spin–orbit coupling, each started from r²SCAN, in our DFT code (5 atoms): 65 s on 16 vCPUs (Intel Xeon)."]}